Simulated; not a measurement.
{"material": "Pbcn W₂C(010) on Pca2₁ ZrO₂(110)", "family": "metals on semiconductors and insulators", "design": {"substrate": "ZrO2 Pca2_1", "film": "W2C", "fit": 1}, "method": "One abrupt interface between two stoichiometric slabs in vacuum, at 0 K, with the film strained to the substrate. Indices are on the axes of each space group's standard setting. Each crystal was relaxed beforehand in r²SCAN+rVV10 in VASP. The learned potential PET-MAD ranked its faces and endings, and with D3 chose the arrangement, and but for magnetic metals and some other magnets set the film's thinning and inner displacements and each slab's far face, which DFT holds as they are. r²SCAN+rVV10 in our DFT code (PAW, 480 eV, dipole correction) relaxed up to 6 Å on each side of the interface, and the same atoms of each slab alone, for up to three pairs of endings. The values are those of the pair with the highest work of separation less the cost of its two cuts, which is the potential's less what the bare slabs gain in DFT. Band edges are those of the unstrained bulk crystals in HSE06, plus any spin–orbit shift from r²SCAN in VASP, lined up by the atoms' potentials in each slab's middle, and followed to the interface along any field there.", "check_against_measurements": {"summary": "The barriers were compared with published measurements on 249 pairs, whatever face was measured and with a pair's two barriers related by its measured gap, and were 0.45 eV off for electrons and 0.53 for holes (root mean square), with the largest misses on wide gaps. Their differences between two substrates under one metal beat predicting none, though for electrons only narrowly without the gaps of over 5 eV, but those between two metals on one substrate didn't: they were 0.44 eV off against 0.38, though 70% of those measured at 0.2 eV or more had the right sign. The works were compared with those of 62 pairs, mostly from liquid drops on ceramics or glass and then raised by 28% (the median by which the solid metals' calculated surface energies exceed their liquids' measured surface tensions), and were 0.76 J/m² too high on average, most of all on nitrides, SiC and diamond, and their differences were worse than predicting none (1.04 against 0.54 J/m²). The dipole is unchecked. Where two metals' barriers were calculated to differ by 0.65 eV or more, the measured difference was typically a third of that, so a ranking of metals is the calculation's, and may not hold in real contacts. The 25 electron barriers that were calculated at 0.6 eV or less, with 1.5 eV or more for holes, were 0.5 eV too low on average. About a fifth of the library was added after this comparison: most of its magnets, ordered alloys and semimetals, every crystal of over 24 atoms, and those with Pr, Nd or a noble gas. Eleven electron barriers with those metals, seven of them Cr's, were then 0.77 eV off, or 0.43 without Cr on BN, which was 2.2 eV too low. Three more were stopped unfinished.", "properties": {"electron barrier": {"bar": "missed, with an error in a change of substrate of 0.63 eV, against a bar of 0.40 and 1.31 for predicting no change", "least_change_taken_as_resolved": "0.65 eV"}, "hole barrier": {"bar": "missed, with an error in a change of substrate of 0.80 eV, against a bar of 0.40 and 1.71 for predicting no change", "least_change_taken_as_resolved": "0.8 eV"}}, "failed": {"a barrier's change between two metals on one substrate": "an error of 0.44 eV, against a bar of 0.40 and 0.38 for predicting no change", "work of separation": "an error in a change of 1.04 J/m², against a bar of 0.45 and 0.54 for predicting no change"}}, "known_limit": "Against measurements of liquid metals on crystals with a gap, this method's works of separation did worse than predicting no change. They are those of ideal, clean faces, and can be many times the measured ones, above all on diamond, SiC and nitrides.", "warnings": ["Nothing tests how far the two crystals would react in time, or whether this interface could be grown. Other faces, endings or oxygen contents can give very different values."], "caution": "Some of these results are doubtful; see the notes after them.", "substrate": {"formula": "ZrO2", "space_group": "Pca2_1", "lattice_lengths_A": [5.272, 5.064, 5.085], "face": "(110)", "cells_in_the_ending": 1, "outer_planes_before_relaxing": "ZrO₃, Zr at 0.4 Å, O at 0.9 Å, O at 1.3 Å", "on_the_relaxed_bare_face": "each element's outermost atom lies at a depth of 0.0 Å for O and 0.4 Å for Zr", "hse06_gap_eV": 5.5, "r2scan_rvv10_gap_without_spin_orbit_coupling_eV": 4.39, "spin_orbit_coupling_included": true, "bare_ionisation_energy_eV": 6.95, "bare_electron_affinity_eV": 1.45}, "film": {"formula": "W2C", "space_group": "Pbcn", "lattice_lengths_A": [4.705, 6.063, 5.194], "face": "(010)", "cells_in_the_ending": 1, "outer_planes_before_relaxing": "W₂C, W₂C at 1.6 Å", "on_the_relaxed_bare_face": "each element's outermost atom lies at a depth of 0.0 Å for C and 0.3 Å for W", "note": "The lattice lengths are the unstrained crystal's, and the bare levels the strained film's.", "bare_work_function_eV": 4.68}, "fit": "3 cells of W₂C(010) on 2 of ZrO₂(110), with [001] along [001], in 74.3 Å² and 192 atoms; the film is strained by +3.6% and −2.1% in the plane and −1.0% along its normal", "values": {"electron_barrier_eV": 1.28, "hole_barrier_eV": 4.23, "work_of_separation_J_per_m2": 2.85, "shortest_distance_across_A": 2.02, "interface_dipole_eV": 1.95}, "standard_errors": {}, "definitions": {"electron_barrier_eV": "The substrate's conduction edge less the Fermi level.", "hole_barrier_eV": "The Fermi level less the substrate's valence edge.", "work_of_separation_J_per_m2": "The energy to part the interface into two relaxed slabs, with the film still strained.", "shortest_distance_across_A": "The shortest distance between an atom of the substrate and one of the film.", "interface_dipole_eV": "How far joining raises the film's levels against the substrate's, from where a common vacuum level puts them."}, "search": ["the learned potential PET-MAD, with D3's dispersion, relaxed 64 placings of 4 pairs of endings, and has a work of separation of 3.03 J/m² for this one", "ZrO₂ ends, before relaxing and in one cell of its face, in ZrO₃, Zr at 0.4 Å, O at 0.9 Å, O at 1.3 Å", "W₂C ends, before relaxing and in one cell of its face, in W₂C, W₂C at 1.6 Å"], "other_endings": ["in the same DFT with ZrO₂ ending in O, Zr₂O at 0.6 Å, O₂ at 0.9 Å, ZrO₃ at 2.4 Å, which ranks 0.11 J/m² behind: electron barrier 1.52 eV, hole barrier 3.99 eV, dipole +1.62 eV and work of separation 2.88 J/m², with a bare ionisation energy of 7.05 eV for ZrO₂ and W–O nearest across (its joined cell's furthest atom, of O, moved 1.47 Å; less sure, for a rearranged joined cell and the start of a reaction or of mixing)", "in the same DFT with W₂C ending in W₂C, W₂C at 1.5 Å, which ranks 0.25 J/m² behind: electron barrier 1.79 eV, hole barrier 3.71 eV, dipole +1.14 eV and work of separation 2.60 J/m², with a bare work function of 4.39 eV for W₂C and W–O nearest across (its joined cell's furthest atom, of O, moved 1.08 Å)"], "bonding": "shortest distance across 2.02 Å (W–O, the film's atom first); contacts within 1.17 times their covalent radii and 0.7 Å of both atoms' shortest: W–O 12.1 per nm² at 2.02–2.39 Å, C–Zr 4.0 per nm² at 2.18–2.31 Å, W–Zr 1.3 per nm² at 2.83 Å", "structure": {"cell_A": [[5.085, 0.0, 0.0], [0.0, 14.62, 0.0], [0.0, 0.0, 43.2]], "symbols": "O O O Zr Zr O O Zr Zr O O O O O O Zr Zr O O Zr Zr O O O O O O Zr Zr O O Zr Zr O O O O O O Zr Zr O O Zr Zr O O O O O O Zr Zr O O Zr Zr O O O O O O Zr Zr O O Zr Zr O O O O O O Zr Zr O O Zr Zr O O O O O O Zr Zr O O Zr Zr O O O O O O Zr Zr O O Zr Zr O O O O O O Zr Zr O O Zr Zr O O O C W W W W C C W W W W C C W W W W C C W W W W C C W W W W C C W W W W C C W W W W C C W W W W C C W W W W C C W W W W C C W W W W C C W W W W C", "substrate_atoms": 120, "positions_from_the_learned_potential_A": [[1.22, 3.36, 7.07], [3.44, 0.46, 7.1], [3.85, 3.26, 7.27], [0.04, 4.95, 7.52], [5.02, 1.58, 7.55], [0.86, 6.87, 7.61], [3.31, 5.37, 8.43], [2.55, 3.38, 8.85], [2.57, 7.21, 8.87], [1.28, 1.69, 9.18], [0.77, 4.56, 9.29], [3.85, 1.62, 9.3], [1.26, 6.86, 10.67], [3.26, 3.97, 10.72], [3.81, 6.76, 10.83], [0.03, 1.26, 10.98], [5.07, 5.09, 11.13], [0.71, 3.1, 11.58], [3.25, 1.59, 12.04], [2.55, 6.93, 12.55], [2.55, 3.4, 12.67], [1.27, 5.25, 12.8], [0.71, 0.7, 12.89], [3.81, 5.11, 12.93], [1.27, 3.08, 14.34], [3.25, 0.18, 14.38], [3.81, 2.94, 14.47], [0.01, 4.8, 14.6], [0.01, 1.26, 14.72], [0.71, 6.6, 15.24], [3.25, 5.1, 15.69], [2.55, 3.13, 16.2], [2.55, 6.9, 16.32], [1.27, 1.45, 16.45], [0.71, 4.2, 16.55], [3.81, 1.31, 16.58], [1.27, 6.58, 18.0], [3.25, 3.69, 18.03], [3.81, 6.45, 18.12], [0.01, 0.99, 18.25], [0.01, 4.77, 18.38], [0.71, 2.8, 18.89], [3.36, 1.27, 19.48], [2.53, 6.64, 19.78], [2.52, 3.09, 19.94], [1.22, 5.02, 20.08], [0.86, 0.4, 20.22], [3.75, 4.82, 20.2], [1.16, 2.94, 21.52], [3.21, 7.26, 21.63], [3.75, 2.62, 21.8], [4.97, 4.5, 21.82], [0.01, 1.04, 21.91], [0.53, 6.29, 22.5], [3.11, 4.76, 22.89], [2.37, 2.92, 23.48], [2.34, 6.56, 23.41], [1.81, 1.06, 22.85], [0.53, 3.8, 23.82], [4.43, 0.8, 24.01], [1.22, 10.67, 7.07], [3.44, 7.77, 7.1], [3.85, 10.57, 7.27], [0.04, 12.26, 7.52], [5.02, 8.89, 7.55], [0.86, 14.18, 7.61], [3.31, 12.68, 8.43], [2.55, 10.69, 8.85], [2.57, 14.52, 8.87], [1.28, 9.0, 9.18], [0.77, 11.87, 9.29], [3.85, 8.93, 9.3], [1.26, 14.17, 10.67], [3.26, 11.28, 10.72], [3.81, 14.07, 10.83], [0.03, 8.57, 10.98], [5.07, 12.4, 11.13], [0.71, 10.41, 11.58], [3.25, 8.9, 12.04], [2.55, 14.24, 12.55], [2.55, 10.71, 12.67], [1.27, 12.56, 12.8], [0.71, 8.01, 12.89], [3.81, 12.42, 12.93], [1.27, 10.39, 14.34], [3.25, 7.49, 14.38], [3.81, 10.25, 14.47], [0.01, 12.11, 14.6], [0.01, 8.57, 14.72], [0.71, 13.91, 15.24], [3.25, 12.41, 15.69], [2.55, 10.44, 16.2], [2.55, 14.21, 16.32], [1.27, 8.76, 16.45], [0.71, 11.51, 16.55], [3.81, 8.62, 16.58], [1.27, 13.9, 18.0], [3.25, 11.0, 18.03], [3.81, 13.76, 18.12], [0.01, 8.3, 18.25], [0.01, 12.08, 18.38], [0.71, 10.11, 18.89], [3.25, 8.61, 19.33], [2.61, 13.9, 19.85], [2.51, 10.41, 19.96], [1.23, 12.32, 20.21], [0.75, 7.8, 20.24], [3.8, 12.06, 20.25], [1.31, 10.24, 21.84], [3.67, 14.12, 21.7], [3.85, 9.96, 21.67], [4.99, 11.87, 22.02], [5.07, 8.29, 22.01], [0.74, 13.28, 23.32], [3.2, 12.03, 23.35], [2.7, 9.9, 23.46], [2.73, 14.03, 23.71], [1.24, 8.43, 23.72], [4.82, 10.51, 24.05], [3.78, 8.0, 24.03], [4.68, 0.77, 36.13], [3.02, 14.37, 35.83], [1.26, 1.79, 35.83], [0.45, 14.19, 34.52], [3.82, 1.97, 34.52], [2.14, 12.95, 34.53], [4.68, 12.95, 33.03], [1.29, 1.96, 33.01], [2.98, 14.2, 33.01], [3.83, 2.03, 31.52], [0.44, 14.13, 31.52], [2.14, 0.77, 31.48], [4.67, 0.74, 30.04], [2.97, 14.13, 29.99], [1.28, 2.0, 30.0], [0.41, 14.19, 28.47], [3.82, 1.96, 28.56], [2.11, 12.95, 28.49], [4.65, 12.93, 26.97], [1.26, 1.87, 27.03], [2.89, 14.1, 26.92], [3.75, 1.79, 25.72], [0.3, 14.17, 25.46], [1.98, 0.76, 25.43], [4.68, 5.64, 36.13], [3.02, 4.62, 35.83], [1.26, 6.66, 35.83], [0.45, 4.44, 34.52], [3.82, 6.84, 34.52], [2.14, 3.2, 34.53], [4.68, 3.21, 33.03], [1.29, 6.83, 33.01], [2.98, 4.45, 33.01], [3.83, 6.9, 31.52], [0.44, 4.38, 31.52], [2.14, 5.64, 31.48], [4.68, 5.63, 30.04], [2.98, 4.39, 29.98], [1.29, 6.89, 30.01], [0.42, 4.41, 28.53], [3.87, 6.86, 28.55], [2.11, 3.19, 28.49], [4.68, 3.18, 26.97], [1.35, 6.87, 27.07], [2.94, 4.38, 26.95], [3.91, 6.72, 25.79], [0.44, 4.61, 25.63], [2.16, 5.69, 25.47], [4.68, 10.52, 36.13], [3.02, 9.5, 35.83], [1.26, 11.54, 35.83], [0.45, 9.32, 34.52], [3.82, 11.71, 34.52], [2.14, 8.08, 34.53], [4.68, 8.08, 33.03], [1.29, 11.7, 33.01], [2.98, 9.32, 33.01], [3.83, 11.77, 31.52], [0.44, 9.26, 31.52], [2.14, 10.52, 31.48], [4.69, 10.54, 30.05], [3.01, 9.27, 30.04], [1.29, 11.78, 30.01], [0.48, 9.35, 28.54], [3.82, 11.7, 28.5], [2.17, 8.11, 28.54], [4.74, 8.16, 27.04], [1.28, 11.69, 26.98], [3.02, 9.38, 27.08], [3.88, 11.64, 25.5], [0.5, 9.37, 25.57], [2.16, 10.52, 25.51]], "relaxed_positions_A": [[1.22, 3.36, 7.07], [3.44, 0.46, 7.1], [3.85, 3.26, 7.27], [0.04, 4.95, 7.52], [5.02, 1.58, 7.55], [0.86, 6.87, 7.61], [3.31, 5.37, 8.43], [2.55, 3.38, 8.85], [2.57, 7.21, 8.87], [1.28, 1.69, 9.18], [0.77, 4.56, 9.29], [3.85, 1.62, 9.3], [1.26, 6.86, 10.67], [3.26, 3.97, 10.72], [3.81, 6.76, 10.83], [0.03, 1.26, 10.98], [5.07, 5.09, 11.13], [0.71, 3.1, 11.58], [3.25, 1.59, 12.04], [2.55, 6.93, 12.55], [2.55, 3.4, 12.67], [1.27, 5.25, 12.8], [0.71, 0.7, 12.89], [3.81, 5.11, 12.93], [1.27, 3.08, 14.34], [3.25, 0.18, 14.38], [3.81, 2.94, 14.47], [0.01, 4.8, 14.6], [0.01, 1.26, 14.72], [0.71, 6.6, 15.24], [3.25, 5.1, 15.69], [2.55, 3.13, 16.2], [2.55, 6.9, 16.32], [1.27, 1.45, 16.45], [0.71, 4.2, 16.55], [3.81, 1.31, 16.58], [1.27, 6.58, 18.0], [3.25, 3.69, 18.03], [3.81, 6.45, 18.12], [0.01, 0.99, 18.25], [0.01, 4.77, 18.38], [0.71, 2.8, 18.89], [3.34, 1.27, 19.44], [2.53, 6.65, 19.81], [2.52, 3.1, 19.98], [1.23, 5.01, 20.06], [0.84, 0.39, 20.22], [3.77, 4.82, 20.19], [1.14, 2.93, 21.52], [3.2, 7.28, 21.62], [3.74, 2.61, 21.79], [4.96, 4.5, 21.86], [0.02, 1.04, 21.95], [0.55, 6.3, 22.45], [3.09, 4.76, 22.85], [2.37, 2.93, 23.5], [2.33, 6.56, 23.47], [1.82, 1.06, 22.85], [0.54, 3.79, 23.83], [4.46, 0.76, 24.01], [1.22, 10.67, 7.07], [3.44, 7.77, 7.1], [3.85, 10.57, 7.27], [0.04, 12.26, 7.52], [5.02, 8.89, 7.55], [0.86, 14.18, 7.61], [3.31, 12.68, 8.43], [2.55, 10.69, 8.85], [2.57, 14.52, 8.87], [1.28, 9.0, 9.18], [0.77, 11.87, 9.29], [3.85, 8.93, 9.3], [1.26, 14.17, 10.67], [3.26, 11.28, 10.72], [3.81, 14.07, 10.83], [0.03, 8.57, 10.98], [5.07, 12.4, 11.13], [0.71, 10.41, 11.58], [3.25, 8.9, 12.04], [2.55, 14.24, 12.55], [2.55, 10.71, 12.67], [1.27, 12.56, 12.8], [0.71, 8.01, 12.89], [3.81, 12.42, 12.93], [1.27, 10.39, 14.34], [3.25, 7.49, 14.38], [3.81, 10.25, 14.47], [0.01, 12.11, 14.6], [0.01, 8.57, 14.72], [0.71, 13.91, 15.24], [3.25, 12.41, 15.69], [2.55, 10.44, 16.2], [2.55, 14.21, 16.32], [1.27, 8.76, 16.45], [0.71, 11.51, 16.55], [3.81, 8.62, 16.58], [1.27, 13.9, 18.0], [3.25, 11.0, 18.03], [3.81, 13.76, 18.12], [0.01, 8.3, 18.25], [0.01, 12.08, 18.38], [0.71, 10.11, 18.89], [3.24, 8.62, 19.29], [2.61, 13.91, 19.88], [2.51, 10.41, 19.99], [1.25, 12.31, 20.16], [0.74, 7.8, 20.22], [3.81, 12.06, 20.24], [1.3, 10.25, 21.84], [3.64, 14.14, 21.7], [3.84, 9.95, 21.66], [4.98, 11.86, 22.05], [5.06, 8.28, 22.02], [0.76, 13.28, 23.26], [3.2, 12.03, 23.34], [2.73, 9.9, 23.5], [2.74, 14.03, 23.72], [1.24, 8.45, 23.72], [4.83, 10.51, 24.05], [3.8, 7.99, 24.02], [4.7, 0.76, 36.18], [3.04, 14.36, 35.88], [1.28, 1.78, 35.88], [0.48, 14.18, 34.56], [3.85, 1.95, 34.56], [2.16, 12.94, 34.58], [4.7, 12.94, 33.07], [1.32, 1.95, 33.05], [3.0, 14.19, 33.06], [3.86, 2.01, 31.57], [0.47, 14.12, 31.57], [2.16, 0.76, 31.53], [4.7, 0.74, 30.08], [3.0, 14.14, 30.05], [1.3, 1.98, 30.04], [0.46, 14.2, 28.5], [3.83, 1.97, 28.56], [2.14, 12.94, 28.56], [4.7, 12.93, 27.03], [1.28, 1.85, 27.1], [2.93, 14.05, 26.95], [3.77, 1.74, 25.73], [0.32, 14.12, 25.45], [1.99, 0.75, 25.46], [4.7, 5.63, 36.18], [3.04, 4.61, 35.88], [1.28, 6.65, 35.88], [0.48, 4.43, 34.56], [3.85, 6.83, 34.56], [2.16, 3.19, 34.58], [4.7, 3.19, 33.07], [1.32, 6.82, 33.05], [3.0, 4.44, 33.06], [3.86, 6.89, 31.57], [0.47, 4.37, 31.57], [2.16, 5.63, 31.53], [4.71, 5.61, 30.08], [3.01, 4.39, 30.04], [1.3, 6.87, 30.06], [0.43, 4.39, 28.52], [3.9, 6.85, 28.55], [2.14, 3.19, 28.54], [4.7, 3.16, 26.93], [1.37, 6.88, 27.1], [2.98, 4.4, 27.03], [3.93, 6.73, 25.79], [0.46, 4.67, 25.65], [2.21, 5.66, 25.48], [4.7, 10.51, 36.18], [3.04, 9.48, 35.88], [1.28, 11.52, 35.88], [0.48, 9.31, 34.56], [3.85, 11.7, 34.56], [2.16, 8.06, 34.58], [4.7, 8.07, 33.07], [1.32, 11.69, 33.05], [3.0, 9.31, 33.06], [3.86, 11.76, 31.57], [0.47, 9.24, 31.57], [2.16, 10.5, 31.53], [4.71, 10.51, 30.09], [3.03, 9.26, 30.08], [1.31, 11.74, 30.06], [0.53, 9.34, 28.56], [3.83, 11.67, 28.53], [2.21, 8.09, 28.59], [4.76, 8.17, 27.06], [1.31, 11.7, 27.02], [3.05, 9.39, 27.14], [3.92, 11.64, 25.56], [0.52, 9.37, 25.56], [2.18, 10.52, 25.52]], "largest_force_eV_per_A": 0.077}, "notes_on_the_results": {"warnings": ["The joined cell has rearranged, moving an atom of O in ZrO₂ by 1.2 Å, and another search could end elsewhere."]}, "run_times": ["structure search with the learned potential PET-MAD and D3 (192 atoms): 554 s on 16 vCPUs (AMD EPYC).", "r²SCAN+rVV10 potentials and edges of a bulk crystal in our DFT code (12 atoms): 8 s on 16 vCPUs (Intel Xeon).", "HSE06 band edges of a bulk crystal in our DFT code (12 atoms): 8 s on 16 vCPUs (AMD EPYC).", "r²SCAN+rVV10 relaxation of a slab in our DFT code, 7 runs (72 to 192 atoms): 81 to 960 s each on 16 vCPUs (AMD EPYC).", "r²SCAN+rVV10 single point of a slab in our DFT code, 7 runs (72 to 192 atoms): 47 to 427 s each on 16 vCPUs (AMD EPYC, Intel Xeon)."]}